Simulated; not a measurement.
{"title": "Na dissolved in tetragonal Mo₂N", "series": ["Guests in tetragonal Mo₂N, between the sites", "Guests in tetragonal Mo₂N, on the Mo site", "Na in conducting nitrides, between the sites", "Na in conducting nitrides, on a metal's site"], "method": "Plane-wave PAW DFT in our DFT code, in a neutral periodic cell of the ideal crystal, of fixed size, at 0 K, with no zero-point energy or spin–orbit coupling. The learned potential PET-OMat-S 1.0 proposed starting structures, and gives none of the values. r²SCAN relaxed them with quicker settings: a 2×2×2 k-mesh, a smearing of 0.2 eV, coarser grids, larger cores for a host's late metals, and plane waves that fade out around 390 eV. r²SCAN's energies are single points at those structures, on a 6×6×6 mesh (interpolated from a coarser one) with that cutoff at 510 eV and a search for lower electronic and magnetic states, and are extrapolated from a smearing of 0.1 eV to none. PBEsol, RPBE and optB86b-vdW gave single points on the coarse mesh, with spin only where r²SCAN has moments and with those structures stretched to each one's own lattice, and take r²SCAN's correction for the mesh.", "definitions": "A solution energy is that of putting one guest atom in the crystal, and is positive where that costs energy. The guest comes from body-centred cubic Na. A removed host atom joins its own pure element (body-centred cubic Mo; N₂ gas), so energies for different sites aren't for one equilibrium. A relaxation volume is by how much the defect would swell the crystal at a fixed shape (which the bulk modulus also assumes), from the cell's pressure. The strain energy is roughly what that swelling would take off the solution energy, and hasn't been taken off.", "known_errors": "These solution energies haven't been checked against measurements. In tests, a final mesh 1.6 times as dense moved 9 solution energies by 0.03 eV on average (0.9% of their size, and 0.06 eV at most). Cells of twice the size moved 15 solution energies by 0.05 eV on average (1.4% of their size, and 0.19 eV at most). VASP in our DFT code's place moved 9 solution energies by 0.01 eV on average (0.3% of their size, and 0.03 eV at most).", "doubts": ["Some of these results are doubtful; see the notes after them."], "host": {"name": "tetragonal Mo₂N", "structure": "β-Mo₂N type, which is rock salt with ordered vacancies on half the nitrogen sites", "space_group": "I4_1/amd (141)", "r²SCAN lattice constants, Å": [4.254, 4.254, 7.929], "r²SCAN bulk modulus, GPa": 318, "supercell": "96 sites, at least 11.63 Å from their images", "formation energy, eV per atom": {"r²SCAN": -0.32, "PBEsol": -0.41, "RPBE": -0.14, "optB86b-vdW": -0.39}, "r²SCAN mean Bader charges, e": {"Mo": 0.79, "N": -1.57}}, "sites": {"on the Mo site": {"solution energy, eV": {"against pure Mo": {"r²SCAN": 0.17, "PBEsol": 0.67, "RPBE": 0.37, "optB86b-vdW": 0.49}}, "agreement": "r²SCAN, PBEsol, RPBE and optB86b-vdW put it from 0.17 to 0.67 eV, a spread of 294% of r²SCAN's value.", "in r²SCAN": {"guest's nearest atoms' distances, Å": {"N": [2.2, 2.2, 2.21]}, "guest's Bader charge, e": 0.78, "guest's Bader volume, Å³": 6.5, "guest's moment, μB": 0.0, "relaxation volume, Å³": 3.8, "those distances in the perfect crystal, Å": {"N": [2.09, 2.13, 2.13]}, "guest's distance from the site, Å": 0.18, "largest move of a host atom, Å": 0.28, "strain energy of the fixed cell, eV": 0.01, "atoms around the guest (x y z from it, Å)": "N 0.00 -2.18 0.25; N 0.00 2.18 0.26; N 0.00 0.00 2.21; Mo 0.00 2.20 -1.85; Mo 0.00 -2.20 -1.86; Mo -2.34 0.00 -1.78; Mo 2.34 0.00 -1.78; Mo -2.07 0.00 2.28; Mo 2.07 0.00 2.28; Mo -2.11 2.24 0.47; Mo 2.11 2.24 0.47; Mo -2.11 -2.24 0.47; Mo 2.11 -2.24 0.47; Mo 0.00 -2.14 2.32; Mo 0.00 2.13 2.34; N -2.11 2.08 -1.61; N 2.12 2.08 -1.62; N -2.12 -2.08 -1.62; N 2.12 -2.08 -1.61"}}, "added, as an interstitial": {"solution energy, eV": {"r²SCAN": 6.27, "PBEsol": 6.65, "RPBE": 6.2, "optB86b-vdW": 6.32}, "agreement": "r²SCAN, PBEsol, RPBE and optB86b-vdW put it from 6.20 to 6.65 eV, a spread of 7% of r²SCAN's value.", "in r²SCAN": {"form": "The guest lies off the sites, 0.99 Å from the nearest. Empty or shared site: Mo (1.0 Å from the guest). An atom of Mo (2.3 Å from the guest) lies off the sites, 2.16 Å from an atom of N.", "guest's nearest atoms' distances, Å": {"N": [2.31, 2.31, 2.4, 2.83, 2.85], "Mo": [2.31, 2.4, 2.64, 2.66, 2.73]}, "guest's Bader charge, e": 0.73, "guest's Bader volume, Å³": 5.9, "guest's moment, μB": 0.0, "relaxation volume, Å³": 19.3, "atoms around the guest (x y z from it, Å)": "N 2.08 -0.96 0.29; Mo -0.03 -2.23 0.59; N -2.08 -0.97 0.29; N -0.01 -0.85 2.24; Mo -0.01 1.49 -1.88; Mo 2.31 1.18 0.51; Mo -2.32 1.18 0.51; Mo -0.01 1.21 2.45; N 2.04 1.15 -1.59; N -2.06 1.15 -1.59; Mo 2.17 -1.00 -1.81; Mo -2.19 -1.00 -1.81; Mo 2.10 -0.95 2.37; Mo -2.12 -0.94 2.37; Mo -0.01 3.35 0.18", "strain energy of the fixed cell, eV": 0.32}}}, "notes_on_the_results": {"doubts": ["With the quicker settings the perfect supercell distorts by itself, and gains 0.18 eV. Its defects may distort it differently, so their energies are uncertain by about that much.", "In r²SCAN this ideal crystal would gain by forming vacancies at any chemical potentials, so a real one probably differs from it, and nothing is given for an equilibrium.", "In r²SCAN the guest and a vacancy on the Mo sites still repel by 0.53 eV when 4.98 Å apart. If that comes from the cell's size, that site's solution, binding and activation energies are off by up to as much."]}, "run_times": ["r²SCAN relaxation of the perfect supercell, in our DFT code (96 atoms): 57 s on 16 vCPUs (AMD EPYC).", "r²SCAN single points at the full cutoff, on the fine mesh with a search for lower electronic states, and on the coarse mesh, in our DFT code, 4 runs (96 to 97 atoms): 766 to 1,569 s each on 16 vCPUs (AMD EPYC, Intel Xeon).", "single points in PBEsol, RPBE, optB86b-vdW, in our DFT code, 3 runs (96 to 97 atoms): 130 to 335 s each on 8 vCPUs (AMD EPYC, AMD EPYC 9755).", "relaxations of a reference crystal or molecule in each functional, in our DFT code, 8 runs (1 to 6 atoms): 6 to 93 s each on 8 vCPUs (AMD EPYC).", "a search for single sites' forms with the learned potential PET-OMat-S 1.0, which only proposes structures (96 atoms): 75 s on 4 vCPUs (AMD EPYC).", "r²SCAN relaxations of one site, in our DFT code (96 atoms): 71 s on 8 vCPUs (Intel Xeon).", "a search for forms and paths with the learned potential PET-OMat-S 1.0, which only proposes structures (97 atoms): 1,209 s on 8 vCPUs (Intel Xeon).", "a stretch of the search for the lowest path, which is many r²SCAN relaxations and elastic bands, in our DFT code, 5 runs (97 atoms): 356 to 5,029 s each on 16 vCPUs (AMD EPYC, Intel Xeon)."]}